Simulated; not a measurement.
{"series": "Diffusion of O as an interstitial, or on a site beside an interstitial N atom, along grain boundaries of TaN (WC type)", "what_changes": "the boundary", "about": "These values are gathered from the members' own records, and the series may have further members that aren't given here. A pair of members is compared in the methods that have both. The methods disagree on it if two put it in opposite orders, each by more than any stated margin, and it's otherwise too close to tell if one is within that margin. Signs are counted likewise. A percentage is null where the mean size is within the margin. Agreement between methods doesn't show that they're right.", "quantities": [{"quantity": "migration barrier in the easiest direction, in eV", "methods_and_checks": ["r²SCAN forms and saddles in the DFT code, from a learned potential's search, with the other methods as single points on those structures, scaled to their own lattices. They're at 0 K, with one defect in a small periodic cell. Each migration barrier counts from the lowest state in its own cell, so a boundary that binds the mover can have a higher one than the crystal and still carry more. A migration barrier leaves out the cost of forming the defect. No antisites were sought. Too few measurements could be compared to pass or fail our migration barriers in conducting compounds. The mean error of r²SCAN was 1.56 eV for 3 loosely measured activation energies of guests in films of TiN (205% of their size, with all of ours too high). Such measurements disagree widely, and a film may have open gaps between its grains."], "members": [{"member": "(0001) twin boundary", "r²SCAN": 4.5, "PBEsol": 4.1, "RPBE": 4.16}, {"member": "(10-12) twin boundary", "r²SCAN": 1.39, "PBEsol": 1.39, "RPBE": 1.32}, {"member": "(10-11) twin boundary", "r²SCAN": 3.61, "PBEsol": 3.47, "RPBE": 3.17}, {"member": "Σ7 (21-30) twin boundary", "r²SCAN": 1.6, "PBEsol": 1.51, "RPBE": 1.38}, {"member": "Σ13 (31-40) twin boundary", "r²SCAN": 2.4, "PBEsol": 2.21, "RPBE": 2.13}, {"member": "(10-13) twin boundary", "r²SCAN": 1.91, "PBEsol": 1.91, "RPBE": 1.86}, {"member": "(11-21) twin boundary", "r²SCAN": 3.1, "PBEsol": 2.96, "RPBE": 2.81}, {"member": "(11-22) twin boundary", "r²SCAN": 0.49, "PBEsol": 0.4, "RPBE": 0.48}], "agreement": {"margin": 0.05, "all methods": {"on_each_member's_sign": {"agree": 8, "disagree": 0}, "on_each_pair's_order": {"agree": 28, "disagree": 0}}, "PBEsol against r²SCAN": {"on_each_member's_sign": {"agree": 8, "disagree": 0}, "on_each_pair's_order": {"agree": 28, "disagree": 0}, "mean_difference": -0.131, "mean_absolute_difference_as_percent_of_the_mean_size": 5.5, "mean_absolute_difference_in_changes_between_members_as_percent_of_their_mean_size": 8.9}, "RPBE against r²SCAN": {"on_each_member's_sign": {"agree": 8, "disagree": 0}, "on_each_pair's_order": {"agree": 28, "disagree": 0}, "mean_difference": -0.211, "mean_absolute_difference_as_percent_of_the_mean_size": 8.9, "mean_absolute_difference_in_changes_between_members_as_percent_of_their_mean_size": 11.7}}}, {"quantity": "segregation energy of the lowest state, in eV (negative where it's bound)", "methods_and_checks": ["r²SCAN forms and saddles in the DFT code, from a learned potential's search, with the other methods as single points on those structures, scaled to their own lattices. They're at 0 K, with one defect in a small periodic cell. Each migration barrier counts from the lowest state in its own cell, so a boundary that binds the mover can have a higher one than the crystal and still carry more. A migration barrier leaves out the cost of forming the defect. No antisites were sought. Too few measurements could be compared to pass or fail our migration barriers in conducting compounds. The mean error of r²SCAN was 1.56 eV for 3 loosely measured activation energies of guests in films of TiN (205% of their size, with all of ours too high). Such measurements disagree widely, and a film may have open gaps between its grains."], "members": [{"member": "(0001) twin boundary", "r²SCAN": 0.12, "PBEsol": 0.12, "RPBE": 0.11}, {"member": "(10-12) twin boundary", "r²SCAN": -3.31, "PBEsol": -3.38, "RPBE": -3.02}, {"member": "(10-11) twin boundary", "r²SCAN": -3.23, "PBEsol": -3.23, "RPBE": -2.91}, {"member": "Σ7 (21-30) twin boundary", "r²SCAN": -4.0, "PBEsol": -4.01, "RPBE": -3.63}, {"member": "Σ13 (31-40) twin boundary", "r²SCAN": -3.7, "PBEsol": -3.65, "RPBE": -3.36}, {"member": "(10-13) twin boundary", "r²SCAN": -3.28, "PBEsol": -3.26, "RPBE": -3.09}, {"member": "(11-21) twin boundary", "r²SCAN": -1.24, "PBEsol": -1.36, "RPBE": -1.34}, {"member": "(11-22) twin boundary", "r²SCAN": -3.87, "PBEsol": -3.89, "RPBE": -3.63}], "agreement": {"margin": 0.05, "all methods": {"on_each_member's_sign": {"agree": 8, "disagree": 0}, "on_each_pair's_order": {"agree": 25, "disagree": 1, "too_close_to_tell": 2}}, "PBEsol against r²SCAN": {"on_each_member's_sign": {"agree": 8, "disagree": 0}, "on_each_pair's_order": {"agree": 26, "disagree": 0, "too_close_to_tell": 2}, "mean_difference": -0.0187, "mean_absolute_difference_as_percent_of_the_mean_size": 1.3, "mean_absolute_difference_in_changes_between_members_as_percent_of_their_mean_size": 3.9}, "RPBE against r²SCAN": {"on_each_member's_sign": {"agree": 8, "disagree": 0}, "on_each_pair's_order": {"agree": 25, "disagree": 0, "too_close_to_tell": 3}, "mean_difference": 0.205, "mean_absolute_difference_as_percent_of_the_mean_size": 8.2, "mean_absolute_difference_in_changes_between_members_as_percent_of_their_mean_size": 12.6}}}, {"quantity": "migration barrier in the easiest direction less the perfect crystal's, in eV", "methods_and_checks": ["r²SCAN forms and saddles in the DFT code, from a learned potential's search, with the other methods as single points on those structures, scaled to their own lattices. They're at 0 K, with one defect in a small periodic cell. Each migration barrier counts from the lowest state in its own cell, so a boundary that binds the mover can have a higher one than the crystal and still carry more. A migration barrier leaves out the cost of forming the defect. No antisites were sought. Too few measurements could be compared to pass or fail our migration barriers in conducting compounds. The mean error of r²SCAN was 1.56 eV for 3 loosely measured activation energies of guests in films of TiN (205% of their size, with all of ours too high). Such measurements disagree widely, and a film may have open gaps between its grains."], "members": [{"member": "(0001) twin boundary", "r²SCAN": 0.24, "PBEsol": 0.5, "RPBE": 0.39}, {"member": "(10-12) twin boundary", "r²SCAN": -2.86, "PBEsol": -2.2, "RPBE": -2.44}, {"member": "(10-11) twin boundary", "r²SCAN": -0.64, "PBEsol": -0.13, "RPBE": -0.6}, {"member": "Σ7 (21-30) twin boundary", "r²SCAN": -2.65, "PBEsol": -2.08, "RPBE": -2.38}, {"member": "Σ13 (31-40) twin boundary", "r²SCAN": -1.86, "PBEsol": -1.39, "RPBE": -1.63}, {"member": "(10-13) twin boundary", "r²SCAN": -2.34, "PBEsol": -1.69, "RPBE": -1.9}, {"member": "(11-21) twin boundary", "r²SCAN": -1.15, "PBEsol": -0.64, "RPBE": -0.95}, {"member": "(11-22) twin boundary", "r²SCAN": -3.77, "PBEsol": -3.2, "RPBE": -3.29}], "agreement": {"margin": 0.05, "all methods": {"on_each_member's_sign": {"agree": 8, "disagree": 0}, "on_each_pair's_order": {"agree": 28, "disagree": 0}}, "PBEsol against r²SCAN": {"on_each_member's_sign": {"agree": 8, "disagree": 0}, "on_each_pair's_order": {"agree": 28, "disagree": 0}, "mean_difference": 0.525, "mean_absolute_difference_as_percent_of_the_mean_size": 27.1, "mean_absolute_difference_in_changes_between_members_as_percent_of_their_mean_size": 8.9}, "RPBE against r²SCAN": {"on_each_member's_sign": {"agree": 8, "disagree": 0}, "on_each_pair's_order": {"agree": 28, "disagree": 0}, "mean_difference": 0.279, "mean_absolute_difference_as_percent_of_the_mean_size": 14.4, "mean_absolute_difference_in_changes_between_members_as_percent_of_their_mean_size": 11.8}}}, {"quantity": "activation energy of that mover's dilute flux in the easiest direction less the perfect crystal's, in eV (with the segregation energy counted)", "methods_and_checks": ["r²SCAN forms and saddles in the DFT code, from a learned potential's search, with the other methods as single points on those structures, scaled to their own lattices. They're at 0 K, with one defect in a small periodic cell. Each migration barrier counts from the lowest state in its own cell, so a boundary that binds the mover can have a higher one than the crystal and still carry more. A migration barrier leaves out the cost of forming the defect. No antisites were sought. Too few measurements could be compared to pass or fail our migration barriers in conducting compounds. The mean error of r²SCAN was 1.56 eV for 3 loosely measured activation energies of guests in films of TiN (205% of their size, with all of ours too high). Such measurements disagree widely, and a film may have open gaps between its grains."], "members": [{"member": "(0001) twin boundary", "r²SCAN": 0.36, "PBEsol": 0.62, "RPBE": 0.5}, {"member": "(10-12) twin boundary", "r²SCAN": -6.17, "PBEsol": -5.58, "RPBE": -5.46}, {"member": "(10-11) twin boundary", "r²SCAN": -3.87, "PBEsol": -3.35, "RPBE": -3.51}, {"member": "Σ7 (21-30) twin boundary", "r²SCAN": -6.65, "PBEsol": -6.1, "RPBE": -6.02}, {"member": "Σ13 (31-40) twin boundary", "r²SCAN": -5.55, "PBEsol": -5.04, "RPBE": -5.0}, {"member": "(10-13) twin boundary", "r²SCAN": -5.62, "PBEsol": -4.95, "RPBE": -4.99}, {"member": "(11-21) twin boundary", "r²SCAN": -2.39, "PBEsol": -2.0, "RPBE": -2.29}, {"member": "(11-22) twin boundary", "r²SCAN": -7.64, "PBEsol": -7.09, "RPBE": -6.92}], "agreement": {"margin": 0.05, "all methods": {"on_each_member's_sign": {"agree": 8, "disagree": 0}, "on_each_pair's_order": {"agree": 27, "disagree": 1}}, "PBEsol against r²SCAN": {"on_each_member's_sign": {"agree": 8, "disagree": 0}, "on_each_pair's_order": {"agree": 27, "disagree": 1}, "mean_difference": 0.505, "mean_absolute_difference_as_percent_of_the_mean_size": 10.6, "mean_absolute_difference_in_changes_between_members_as_percent_of_their_mean_size": 4.8}, "RPBE against r²SCAN": {"on_each_member's_sign": {"agree": 8, "disagree": 0}, "on_each_pair's_order": {"agree": 27, "disagree": 0, "too_close_to_tell": 1}, "mean_difference": 0.48, "mean_absolute_difference_as_percent_of_the_mean_size": 10.0, "mean_absolute_difference_in_changes_between_members_as_percent_of_their_mean_size": 9.6}}}]}